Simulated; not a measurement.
{"film": "amorphous In–Ga–Zn oxide (In:Ga:Zn = 2:1:2)", "defect": "an oxygen vacancy", "series": "Oxygen vacancies in amorphous In–Ga–Zn oxide (In:Ga:Zn = 2:1:2), from site to site", "method": "Plane-wave PAW DFT in our DFT code, at the one k-point (¼, ¼, ¼) and at the film's own fixed lattice. r²SCAN found the structures, with the middle of a smooth cutoff at 330 eV in the searches and then at 540 eV. HSE06, DD-PBE0 and HISS are single points at those structures, at 510 eV. DD-PBE0 has 1/ε∞ = 0.265 of exact exchange, by the film's calculated ε∞, and HISS is a double range-separated hybrid. An even number of electrons was relaxed without spin, and then tested for a lower magnetic state in r²SCAN, but in the hybrids only at saddles with a narrow gap. \"HSE06, relaxed\" is no single point, but has each structure converged again in HSE06. At each charge DFT relaxed starting structures about the site, and for a full shell that stayed there a learned potential proposed more. The lowest form at the site was taken, which needn't be the lowest in the cell. Where hops were searched, it then settled, step by step, into any lower minimum that it reaches with its electrons kept, either over less than 0.2 eV or, if that minimum is no hop away, by a way no higher than its lowest hop. Values are for the settled form unless they say otherwise. A vacancy lies at that O site of the perfect film which is left over when all O are matched to those by the least movement, so it can move while trapped electrons stay on some of the same metals. An ionised one often settles at another site, and its main level then includes that move. Annealing, which wasn't done, would let an ionised one find lower sites and the glass close up further about it, and so raise its levels. A hop moves an O or H by over 1.5 Å to another site, or changes what an H is bonded to. It keeps any trapped electrons at every minimum and saddle on its way, and in r²SCAN has a barrier back of at least 0.15 eV. Its barrier is r²SCAN's highest saddle over the start, with no zero-point energy or correction for images. Where it has several, those within 0.1 eV of that one were tested too, and some lower ones, as where its prefactor is large. Its rate adds the waiting time over any of them that lengthens the wait by a quarter or more in some method. An untested one may still be the slowest. A rate is along that one way, and counts no time in any minimum but the start. A hop's end may fall further. A single hop may be undone, so these aren't the activation energies of diffusion. Climbing-image nudged elastic bands (NEBs) ran towards the likeliest neighbouring minima. A saddle was sought at each hump, and any that converged was relaxed down both sides, until saddles, or NEBs with no hump, joined the two ends, or a few rounds had run. The lowest hops found are given, with each sort of end in turn. Rates are from harmonic transition-state theory with quantum modes and no thermal expansion, times Skodje and Truhlar's tunnelling factor for a parabolic barrier. A prefactor is one saddle's rate divided by exp(−barrier/kT), so it includes the zero-point energy, which the barrier leaves out. Every method's rate has r²SCAN's prefactor, in which any other mode within 15 cm⁻¹ of zero counts as 15. The modes are the whole cell's, at the lower cutoff. Structures and charges are r²SCAN's. In, Ga and Zn count as bonded to O within 2.65, 2.35 and 2.5 Å, and to H within 2.45, 2.2 and 2.25. A bond to O is broken or made if it passes that by 0.15 Å on both sides. Coordinates are in Å from the O, the vacant site, the H or the middle of two H.", "film's_making": "The film is modelled by 7 cubic, periodic and stoichiometric cells of 161 atoms, with no surface and no hydrogen of their own. A learned potential cooled each from a melt, at 10 K/ps from 1,900 to 700 K, at no pressure. 1 more of this film's cells was dropped for beginning to crystallise. r²SCAN relaxed the cells to zero pressure, though a cube keeps a shear stress of about 1 GPa, and aged them: it put a vacancy (neutral, and +2) or a proton at each O, or a hydride beside each metal atom, relaxed, undid that and relaxed again, and kept any form that was over 0.04 eV lower with no O–O or metal–metal bond. A wider search can still find lower ones. A sputtered or ALD film isn't made so, and its structure may differ.", "known_errors": "At 34 sites r²SCAN's search was repeated with twice the effort and another seed. Of their 50 lowest barriers, 37 stayed within 0.05 eV. The rest moved by a median of 24%, and three several-fold, mostly as the defect began in another form. At the full cutoff and with opposite finite differences, 12 hops' r²SCAN prefactors moved by 0.08 of a decade (root mean square; 20%), but the harmonic approximation itself wasn't tested. Converged again in cells eight times as large, in r²SCAN at the lower cutoff, 61 barriers moved by 0.10 eV (root mean square; 12% of their mean), and most where the defect rearranges the film widely. Nine more had saddles whose filled level lay over r²SCAN's conduction edge or within 0.3 eV of it, and at least four of those ionised. Even with their electrons kept at the defect, the nine fell by 25% on average (17% in HSE06 at those structures), and two by over 75%. At the same structures, 31 r²SCAN barriers differed in VASP by 0.05 eV (root mean square; 6%). Against the RPA at the same structures, 36 barriers of defects with H were on average 12% lower in r²SCAN, and 7 to 8% in HSE06 and DD-PBE0, while HISS's scattered by 12%. For 24 of bare vacancies, the root mean square difference was 5% in HSE06 and DD-PBE0, 10% in r²SCAN and 14% in HISS. ", "lab_check": "We found no measured barrier or rate that is known to be this defect's, so these values are unchecked. Models of films' anneals and transistors' drift that were built on like calculations have missed their tests against measurements.", "cell": {"atoms": "In28 Ga14 Zn28 O91", "side_Å": 12.69, "film's_density_g/cm³": 6.03}, "site": "cell 7, site 113 (InGaZn), an O that was chosen at random, apart from its cell's others", "charges": [{"charge": "+2", "start": {"vacant_O_site_in_the_perfect_film": {"its_metals_(and_how_many_O_each_has)": "Ga at 1.83 Å (4 O), Zn at 1.98 Å (4 O), In at 2.25 Å (5 O)", "Bader_charge_e": -1.3, "electron's_potential_energy_over_the_mean_at_O_eV": -0.03}}, "search": "11 relaxations at neighbouring places, 23 NEBs and 22 saddles", "hops": [{"hop": "the vacancy moves", "saddles_on_the_way": 3, "at_the_highest": "a rearrangement on the way", "film's_change": {"furthest_move": "O by 2.11 Å", "move_over_0.5_Å": "5 O, 1 Zn and 1 Ga", "bonds_broken": "1 In–O, 2 Ga–O and 4 Zn–O", "bonds_made": "2 In–O, 2 Ga–O and 2 Zn–O"}, "saddle": {"its_unstable_mode_moves_most": "O", "moving_O's_metals": "Zn at 1.93 Å (4 O), Zn at 1.95 Å (4 O), Zn at 1.98 Å (4 O)", "atoms_within_3.5_Å_of_the_moving_O_xyz": "O 0.00 0.00 0.00; Zn -1.14 -0.33 1.52; Zn 1.10 1.25 -1.02; Zn 1.59 -1.05 0.54; Ga -0.49 -2.32 -0.89; O -1.53 -2.08 0.54; O 2.75 0.21 -0.35; Ga -0.99 2.64 0.19; O 1.46 -2.46 -0.82; O -0.22 2.31 1.89; O -0.48 -1.69 -2.63; O 0.65 3.09 -0.60; O 1.60 0.57 -2.75; O -0.14 -0.70 3.24", "imaginary_wavenumber_cm⁻¹": 79}, "end": {"metals_about_the_emptied_site": "Ga2Zn2"}, "end_over_the_start_eV": {"r²SCAN": -0.31, "HSE06": -0.19, "DD-PBE0": -0.17, "HISS": -0.04, "HSE06, relaxed": -0.25}, "barrier_eV": {"r²SCAN": 0.49, "HSE06": 0.56, "DD-PBE0": 0.57, "HISS": 0.67, "HSE06, relaxed": 0.56}, "barrier's_range_across_methods": {"eV": 0.18, "percent_of_their_mean": 32}, "zero-point_change_eV": -0.04, "rates": {"100 °C": {"prefactor_THz": 16.0, "log10_of_the_rate_per_second": {"r²SCAN": 6.6, "HSE06": 5.7, "DD-PBE0": 5.5, "HISS": 4.2, "HSE06, relaxed": 5.7}, "range_in_decades": 2.4}, "250 °C": {"prefactor_THz": 14.0, "log10_of_the_rate_per_second": {"r²SCAN": 8.5, "HSE06": 7.8, "DD-PBE0": 7.7, "HISS": 6.7, "HSE06, relaxed": 7.8}, "range_in_decades": 1.7}, "400 °C": {"prefactor_THz": 13.0, "log10_of_the_rate_per_second": {"r²SCAN": 9.5, "HSE06": 8.9, "DD-PBE0": 8.9, "HISS": 8.1, "HSE06, relaxed": 9.0}, "range_in_decades": 1.4}}}, {"hop": "the vacancy moves", "saddles_on_the_way": 3, "film's_change": {"furthest_move": "O by 3.07 Å", "move_over_0.5_Å": "5 O, 1 Ga, 1 In and 4 Zn", "bonds_broken": "1 In–O, 2 Ga–O and 3 Zn–O", "bonds_made": "1 In–O, 3 Ga–O and 3 Zn–O"}, "saddle": {"its_unstable_mode_moves_most": "O", "moving_O's_metals": "Zn at 1.84 Å (3 O), Zn at 2.12 Å (4 O), In at 2.21 Å (5 O)", "atoms_within_3.5_Å_of_the_moving_O_xyz": "O 0.00 0.00 0.00; Zn -0.30 0.67 1.69; Zn 1.50 -1.42 0.47; In -2.00 -0.76 -0.57; Ga 1.46 2.08 -0.54; O -2.30 0.18 1.51; O -0.75 -1.52 -2.20; O 2.01 1.67 1.12; O 2.46 -1.06 -1.11; Zn 1.21 -1.32 -2.53; O 2.03 1.65 -2.21", "imaginary_wavenumber_cm⁻¹": 112}, "end": {"metals_about_the_emptied_site": "InZn3"}, "end_over_the_start_eV": {"r²SCAN": 0.35, "HSE06": 0.48, "DD-PBE0": 0.53, "HISS": 0.81, "HSE06, relaxed": 0.46}, "barrier_eV": {"r²SCAN": 1.16, "HSE06": 1.34, "DD-PBE0": 1.39, "HISS": 1.7, "HSE06, relaxed": 1.34}, "barrier's_range_across_methods": {"eV": 0.54, "percent_of_their_mean": 39}, "zero-point_change_eV": -0.1, "rates": {"100 °C": {"prefactor_THz": 2100.0, "log10_of_the_rate_per_second": {"r²SCAN": -0.3, "HSE06": -2.8, "DD-PBE0": -3.5, "HISS": -7.6, "HSE06, relaxed": -2.7}, "range_in_decades": 7.3}, "250 °C": {"prefactor_THz": 1400.0, "log10_of_the_rate_per_second": {"r²SCAN": 4.0, "HSE06": 2.2, "DD-PBE0": 1.8, "HISS": -1.2, "HSE06, relaxed": 2.3}, "range_in_decades": 5.2}, "400 °C": {"prefactor_THz": 1200.0, "log10_of_the_rate_per_second": {"r²SCAN": 6.4, "HSE06": 5.0, "DD-PBE0": 4.7, "HISS": 2.4, "HSE06, relaxed": 5.1}, "range_in_decades": 4.0}}, "notes": ["Its prefactor is unusually large, as the modes are much softer at the saddle. The harmonic rate may be too high, or another of its saddles may limit it."]}, {"hop": "the vacancy moves", "saddles_on_the_way": 3, "film's_change": {"furthest_move": "O by 1.84 Å", "move_over_0.5_Å": "3 O, 1 Ga and 2 Zn", "bonds_broken": "1 In–O, 2 Ga–O and 3 Zn–O", "bonds_made": "1 In–O, 3 Ga–O and 2 Zn–O"}, "saddle": {"its_unstable_mode_moves_most": "O", "moving_O's_metals": "Zn at 1.82 Å (4 O), In at 2.03 Å (4 O)", "atoms_within_3.5_Å_of_the_moving_O_xyz": "O 0.00 0.00 0.00; Zn -1.21 1.31 0.31; In 1.68 0.42 -1.06; O 2.59 -0.12 0.77; Ga 1.64 0.40 2.18; In -1.43 0.03 -2.70; O -2.30 -1.53 -1.39; O -2.85 0.83 1.10; O 1.62 2.51 -1.21; O 2.00 -2.42 -1.20; O -1.17 3.22 0.30; O -0.35 -3.30 0.97; O -2.57 1.61 -1.67", "imaginary_wavenumber_cm⁻¹": 192}, "end": {"metals_about_the_emptied_site": "In2Zn"}, "end_over_the_start_eV": {"r²SCAN": 0.69, "HSE06": 0.83, "DD-PBE0": 0.88, "HISS": 1.18, "HSE06, relaxed": 0.79}, "barrier_eV": {"r²SCAN": 1.32, "HSE06": 1.47, "DD-PBE0": 1.51, "HISS": 1.77, "HSE06, relaxed": 1.46}, "barrier's_range_across_methods": {"eV": 0.45, "percent_of_their_mean": 30}, "zero-point_change_eV": -0.09, "rates": {"100 °C": {"prefactor_THz": 940.0, "log10_of_the_rate_per_second": {"r²SCAN": -2.9, "HSE06": -4.9, "DD-PBE0": -5.5, "HISS": -8.9, "HSE06, relaxed": -4.7}, "range_in_decades": 6.0}, "250 °C": {"prefactor_THz": 680.0, "log10_of_the_rate_per_second": {"r²SCAN": 2.1, "HSE06": 0.7, "DD-PBE0": 0.3, "HISS": -2.2, "HSE06, relaxed": 0.8}, "range_in_decades": 4.3}, "400 °C": {"prefactor_THz": 600.0, "log10_of_the_rate_per_second": {"r²SCAN": 4.9, "HSE06": 3.8, "DD-PBE0": 3.4, "HISS": 1.5, "HSE06, relaxed": 3.8}, "range_in_decades": 3.3}}}]}, {"charge": "0", "start": {"vacant_O_site_in_the_perfect_film": {"its_metals_(and_how_many_O_each_has)": "Ga at 1.83 Å (4 O), Zn at 1.98 Å (4 O), In at 2.25 Å (5 O)", "Bader_charge_e": -1.3, "electron's_potential_energy_over_the_mean_at_O_eV": -0.03}, "trapped_electrons": {"of_the_highest_filled_level": "Ga with 3 O has 24% (and gains 0.75 e), Zn with 3 O has 20% (and gains 0.39 e)", "closest_of_those_metals": "Ga–Zn at 2.45 Å, against 3.06 in the perfect film"}}, "search": "12 relaxations at neighbouring places, 13 NEBs and 13 saddles", "ionising": "It can give electrons to the conduction band. In r²SCAN the lowest such way found has its top 1.58 eV over the start. That is only an upper bound, and has no rate, since the band lies well over its true edge at this k-point. That way is lower than any hop that was found at this charge, so in r²SCAN it would probably ionise first.", "hops": [{"hop": "the vacancy moves", "saddles_on_the_way": 1, "film's_change": {"furthest_move": "O by 1.66 Å", "move_over_0.5_Å": "2 O and 1 Ga", "bonds_broken": "1 In–O", "bonds_made": "1 Zn–O"}, "saddle": {"its_unstable_mode_moves_most": "O", "moving_O's_metals": "Ga at 1.79 Å (3 O), In at 2.14 Å (4 O), Zn at 2.20 Å (4 O)", "atoms_within_3.5_Å_of_the_moving_O_xyz": "O 0.00 0.00 0.00; Ga -0.07 0.41 1.74; In 0.37 0.45 -2.06; Zn -2.01 0.85 -0.29; O -1.66 0.43 -2.13; In 2.71 -0.55 -0.37; O 0.77 1.97 2.21; O 0.63 -0.58 3.11; O 0.59 2.55 -2.07; Zn 0.22 -3.32 -0.38; O 0.59 -2.58 -2.16", "imaginary_wavenumber_cm⁻¹": 280}, "end": {"trapped_electrons": {"of_the_highest_filled_level": "In with 4 O has 17% (and gains 0.68 e), Ga with 3 O has 13% (and gains 0.45 e)", "closest_of_those_metals": "In–Ga at 2.70 Å, against 3.49 in the perfect film"}, "metals_about_the_emptied_site": "In2Ga"}, "end_over_the_start_eV": {"r²SCAN": 0.93, "HSE06": 0.86, "DD-PBE0": 0.87, "HISS": 0.95, "HSE06, relaxed": 0.83}, "barrier_eV": {"r²SCAN": 1.91, "HSE06": 2.11, "DD-PBE0": 2.2, "HISS": 2.6, "HSE06, relaxed": 2.1}, "barrier's_range_across_methods": {"eV": 0.69, "percent_of_their_mean": 31}, "zero-point_change_eV": -0.07, "rates": {"100 °C": {"prefactor_THz": 920.0, "log10_of_the_rate_per_second": {"HSE06": -13.5, "DD-PBE0": -14.7, "HISS": -20.1, "HSE06, relaxed": -13.4}, "range_in_decades": 6.7}, "250 °C": {"prefactor_THz": 750.0, "log10_of_the_rate_per_second": {"HSE06": -5.4, "DD-PBE0": -6.3, "HISS": -10.1, "HSE06, relaxed": -5.4}, "range_in_decades": 4.8}, "400 °C": {"prefactor_THz": 690.0, "log10_of_the_rate_per_second": {"HSE06": -0.9, "DD-PBE0": -1.6, "HISS": -4.6, "HSE06, relaxed": -0.9}, "range_in_decades": 3.7}}, "notes": ["At the saddle, in r²SCAN, the highest filled level lies over the conduction edge or within 0.3 eV of it, so in a larger cell the band may take its electrons.", "At the saddle, in HISS, two electrons are unpaired, though the structure was found without spin."]}]}], "note_on_the_runs": "A run of rough relaxations has up to four, with the time of all and the steps of the longest.", "run_times": ["rough r²SCAN relaxations of a search, in our DFT code, 6 runs (160 atoms): 276 to 617 s each on 8 vCPUs (AMD EPYC).", "rough r²SCAN bands, with their saddles and descents, in our DFT code, 36 runs (160 atoms): 138 to 1,304 s each on 8 vCPUs (AMD EPYC, Intel Xeon).", "r²SCAN saddle search and single point, in our DFT code, 5 runs (160 atoms): 186 to 627 s each on 8 vCPUs (AMD EPYC, Intel Xeon).", "single points in HSE06, DD-PBE0, HISS, with the search for lower states, in our DFT code, 2 runs (160 atoms): 43 s each on one H100.", "HSE06 saddle search and single point, in our DFT code (160 atoms): 36 s on one H100.", "r²SCAN relaxation and single point, in our DFT code, 4 runs (160 atoms): 140 to 150 s each on 8 vCPUs (AMD EPYC).", "single points in HSE06, DD-PBE0, HISS, with the search for lower states, in our DFT code, 6 runs (160 atoms): 34 to 206 s each on one H200.", "HSE06 relaxation and single point, in our DFT code, 4 runs (160 atoms): 19 to 22 s each on one H200.", "the whole cell's rough r²SCAN force constants, by finite differences, in our DFT code, 5 runs (160 atoms): 143 to 169 s each on one H200.", "the whole cell's rough r²SCAN force constants, by finite differences, in our DFT code, 2 runs (160 atoms): 163 to 167 s each on one H100.", "HSE06 saddle search and single point, in our DFT code, 3 runs (160 atoms): 26 to 40 s each on one H200.", "single points in r²SCAN, HSE06, DD-PBE0, HISS, with the search for lower states, in our DFT code, 2 runs (160 atoms): 39 to 56 s each on one H100."]}